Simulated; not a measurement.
{"material": "Pna2₁ BeSiN₂(100) on C2/c Ta₂O₅(100)", "family": "junctions of semiconductors and insulators", "design": {"substrate": "Ta2O5", "film": "BeSiN2", "fit": 1}, "method": "One abrupt interface between two stoichiometric slabs in vacuum, at 0 K, with the film strained to the substrate. Indices are on the axes of each space group's standard setting. Each crystal was relaxed beforehand in r²SCAN+rVV10 in VASP. The learned potential PET-MAD ranked its faces and endings, and with D3 chose the arrangement, and but for magnetic metals and some other magnets set the film's thinning and inner displacements and each slab's far face, which DFT holds as they are. r²SCAN+rVV10 in our DFT code (PAW, 480 eV, dipole correction) relaxed up to 6 Å on each side of the interface, and the same atoms of each slab alone, for up to three pairs of endings. The values are those of the pair with the highest work of separation less the cost of its two cuts, which is the potential's less what the bare slabs gain in DFT. Band edges are those of the unstrained bulk crystals in HSE06, plus any spin–orbit shift from r²SCAN in VASP, lined up by the atoms' potentials in each slab's middle, and followed to the interface along any field there.", "check_against_measurements": {"summary": "The valence offsets were compared with published measurements on 103 pairs, whatever face was measured, and the conduction offsets on 40, many of them derived from measured gaps. They were 0.91 and 0.93 eV off (root mean square). Half of the valence offsets were within 0.38 eV, but 19 missed by over 1 eV, and the worst by 3.9 eV. Sorted afterwards, those with a face that is said to be made neutral by a partly filled plane, or with a warning of a field, did no better than predicting no change, and those with a gap of over 6 eV were about 1.2 eV off. The work and the dipole are unchecked. About a fifth of the library was added after this comparison: most of its magnets, ordered alloys and semimetals, every crystal of over 24 atoms, and those with Pr, Nd or a noble gas.", "properties": {"valence offset": {"bar": "missed, with a mean error in a change of 0.92 eV, against a bar of 0.35 and 1.76 for predicting no change", "least_change_taken_as_resolved": "0.95 eV"}, "conduction offset": {"bar": "missed, with a mean error in a change of 0.70 eV, against a bar of 0.35 and 1.42 for predicting no change", "least_change_taken_as_resolved": "0.95 eV"}}}, "known_limit": "Our DFT code often warns that a k-mesh, which is shifted off Γ, lacks the crystal's symmetry. For 107 bulk crystals with that warning, the HSE06 gaps were within 0.1 eV of VASP's. Its effect on the slabs is untested.", "warnings": ["This is the B form of Ta₂O₅, which is made under pressure, and not the form of usual films.", "Nothing tests how far the two crystals would react in time, or whether this interface could be grown. Other faces, endings or oxygen contents can give very different values."], "caution": "Some of these results are doubtful; see the notes after them.", "substrate": {"formula": "Ta2O5", "space_group": "C2/c", "lattice_lengths_A": [12.798, 4.838, 5.511], "face": "(100)", "cells_in_the_ending": 1, "outer_planes_before_relaxing": "O₂, Ta₂ at 0.8 Å, O₂ at 1.2 Å, O₂ at 2.5 Å", "on_the_relaxed_bare_face": "each element's outermost atom lies at a depth of 0.0 Å for O and 0.8 Å for Ta", "hse06_gap_eV": 4.69, "r2scan_rvv10_gap_without_spin_orbit_coupling_eV": 3.68, "spin_orbit_coupling_included": true, "bare_ionisation_energy_eV": 8.86, "bare_electron_affinity_eV": 4.17}, "film": {"formula": "BeSiN2", "space_group": "Pna2_1", "lattice_lengths_A": [4.969, 5.739, 4.672], "face": "(100)", "cells_in_the_ending": 1, "outer_planes_before_relaxing": "BeSiN₂, BeSiN₂ at 0.8 Å, BeSiN₂ at 2.5 Å", "on_the_relaxed_bare_face": "each element's outermost atom lies at a depth of 0.0 Å for N, 0.2 Å for Be and 0.2 Å for Si", "note": "The lattice lengths are the unstrained crystal's, and the bare levels the strained film's.", "hse06_gap_eV": 6.5, "r2scan_rvv10_gap_without_spin_orbit_coupling_eV": 5.76, "spin_orbit_coupling_included": false, "bare_ionisation_energy_eV": 7.63, "bare_electron_affinity_eV": 1.13}, "fit": "1 cell of BeSiN₂(100) on 1 of Ta₂O₅(100), with [001] along [010], in 26.7 Å² and 98 atoms; the film is strained by +3.5% and −4.0% in the plane and +0.5% along its normal", "values": {"valence_offset_eV": 1.14, "conduction_offset_eV": 2.95, "work_of_separation_J_per_m2": 2.56, "shortest_distance_across_A": 1.67, "interface_dipole_eV": -0.09, "alignment": "staggered (type II), with the lower conduction edge in Ta₂O₅ and the higher valence edge in BeSiN₂"}, "standard_errors": {}, "definitions": {"valence_offset_eV": "The film's valence edge less the substrate's.", "conduction_offset_eV": "The film's conduction edge less the substrate's.", "work_of_separation_J_per_m2": "The energy to part the interface into two relaxed slabs, with the film still strained.", "shortest_distance_across_A": "The shortest distance between an atom of the substrate and one of the film.", "interface_dipole_eV": "How far joining raises the film's levels against the substrate's, from where a common vacuum level puts them."}, "search": ["the learned potential PET-MAD, with D3's dispersion, relaxed 32 placings, and has a work of separation of 2.57 J/m² for this one", "Ta₂O₅ ends, before relaxing and in one cell of its face, in O₂, Ta₂ at 0.8 Å, O₂ at 1.2 Å, O₂ at 2.5 Å", "BeSiN₂ ends, before relaxing and in one cell of its face, in BeSiN₂, BeSiN₂ at 0.8 Å, BeSiN₂ at 2.5 Å"], "other_endings": [], "bonding": "shortest distance across 1.67 Å (Si–O, the film's atom first); contacts within 1.17 times their covalent radii and 0.7 Å of both atoms' shortest: Si–O 3.8 per nm² at 1.67 Å, Be–O 3.8 per nm² at 1.75 Å, N–Ta 3.8 per nm² at 2.09 Å", "structure": {"cell_A": [[4.838, 0.0, 0.0], [0.0, 5.511, 0.0], [0.0, 0.0, 48.0]], "symbols": "O O Ta Ta O O O O O O Ta Ta O O O O Ta Ta O O O O O O Ta Ta O O O O Ta Ta O O O O O O Ta Ta O O N Si Be N N Be Si N Si N Be N N Be Si N Si N Be N N Be Si N N Si Be N N Be Si N Si N Be N N Be Si N Si N Be N N Be Si N Si N Be N N Be Si N", "substrate_atoms": 42, "positions_from_the_learned_potential_A": [[0.14, 5.14, 6.57], [4.69, 2.39, 6.56], [1.07, 3.65, 7.37], [3.75, 0.89, 7.37], [2.27, 2.12, 7.38], [2.56, 4.88, 7.38], [4.34, 0.99, 9.17], [0.49, 3.74, 9.17], [2.7, 2.86, 10.51], [2.14, 0.11, 10.51], [3.64, 1.34, 10.9], [1.2, 4.09, 10.9], [4.49, 5.05, 11.71], [0.35, 2.29, 11.71], [2.77, 1.22, 12.82], [2.07, 3.98, 12.82], [3.61, 4.94, 13.64], [1.23, 2.19, 13.64], [4.56, 3.41, 14.02], [0.27, 0.66, 14.02], [1.96, 2.55, 15.37], [2.88, 5.3, 15.37], [0.27, 4.44, 16.71], [4.56, 1.68, 16.71], [1.23, 2.91, 17.1], [3.61, 0.15, 17.1], [2.07, 1.12, 17.91], [2.77, 3.88, 17.91], [0.34, 2.8, 19.03], [4.48, 0.04, 19.03], [1.23, 0.99, 19.74], [3.67, 3.76, 19.93], [2.12, 4.98, 20.22], [2.67, 2.24, 20.25], [4.26, 4.1, 21.67], [0.38, 1.38, 21.48], [2.71, 0.49, 22.87], [2.15, 3.14, 23.07], [3.46, 4.42, 23.51], [1.14, 1.51, 23.12], [4.71, 2.62, 24.15], [0.29, 5.45, 24.08], [0.49, 0.84, 41.44], [2.09, 3.62, 41.21], [2.04, 0.87, 41.22], [0.46, 3.63, 41.41], [2.91, 2.23, 40.81], [4.67, 5.05, 40.77], [4.68, 2.18, 40.74], [2.84, 5.01, 40.61], [2.19, 5.03, 38.94], [0.37, 2.26, 39.0], [2.15, 2.25, 38.84], [0.45, 5.01, 38.92], [2.85, 0.89, 38.15], [4.66, 3.64, 38.15], [4.63, 0.89, 38.13], [2.79, 3.64, 38.12], [2.2, 3.64, 36.48], [0.37, 0.9, 36.5], [2.22, 0.89, 36.47], [0.42, 3.64, 36.47], [2.84, 2.28, 35.64], [4.64, 5.02, 35.64], [4.61, 2.27, 35.63], [2.79, 5.02, 35.61], [0.37, 2.26, 34.0], [2.2, 5.03, 33.98], [2.22, 2.27, 33.97], [0.43, 5.03, 33.97], [2.84, 0.88, 33.15], [4.64, 3.64, 33.15], [4.61, 0.89, 33.13], [2.79, 3.65, 33.11], [2.2, 3.64, 31.49], [0.37, 0.9, 31.5], [2.22, 0.89, 31.47], [0.42, 3.64, 31.47], [2.84, 2.28, 30.65], [4.64, 5.02, 30.65], [4.61, 2.27, 30.63], [2.79, 5.02, 30.62], [2.19, 5.02, 28.99], [0.37, 2.27, 29.01], [2.22, 2.27, 28.95], [0.43, 5.04, 28.99], [2.85, 0.86, 28.17], [4.64, 3.67, 28.17], [4.61, 0.89, 28.16], [2.78, 3.66, 28.12], [2.2, 3.62, 26.45], [0.38, 0.95, 26.53], [2.23, 0.83, 26.45], [0.43, 3.69, 26.5], [2.79, 2.18, 25.79], [4.68, 5.1, 25.74], [4.48, 2.32, 25.77], [2.92, 4.88, 25.5]], "relaxed_positions_A": [[0.14, 5.14, 6.57], [4.69, 2.39, 6.56], [1.07, 3.65, 7.37], [3.75, 0.89, 7.37], [2.27, 2.12, 7.38], [2.56, 4.88, 7.38], [4.34, 0.99, 9.17], [0.49, 3.74, 9.17], [2.7, 2.86, 10.51], [2.14, 0.11, 10.51], [3.64, 1.34, 10.9], [1.2, 4.09, 10.9], [4.49, 5.05, 11.71], [0.35, 2.29, 11.71], [2.77, 1.22, 12.82], [2.07, 3.98, 12.82], [3.61, 4.94, 13.64], [1.23, 2.19, 13.64], [4.56, 3.41, 14.02], [0.27, 0.66, 14.02], [1.96, 2.55, 15.37], [2.88, 5.3, 15.37], [0.27, 4.44, 16.71], [4.56, 1.68, 16.71], [1.23, 2.91, 17.1], [3.61, 0.15, 17.1], [2.07, 1.12, 17.91], [2.77, 3.88, 17.91], [0.34, 2.81, 19.03], [4.48, 0.04, 19.03], [1.23, 1.01, 19.76], [3.68, 3.78, 19.94], [2.13, 5.0, 20.22], [2.67, 2.25, 20.25], [4.27, 4.1, 21.67], [0.37, 1.38, 21.48], [2.7, 0.48, 22.86], [2.15, 3.13, 23.06], [3.45, 4.42, 23.53], [1.14, 1.5, 23.13], [4.71, 2.62, 24.14], [0.29, 5.44, 24.08], [0.49, 0.83, 41.45], [2.08, 3.62, 41.22], [2.04, 0.86, 41.23], [0.46, 3.62, 41.43], [2.91, 2.22, 40.83], [4.67, 5.04, 40.79], [4.68, 2.17, 40.75], [2.83, 5.01, 40.63], [2.19, 5.03, 38.96], [0.36, 2.26, 39.02], [2.15, 2.25, 38.86], [0.45, 5.01, 38.93], [2.85, 0.88, 38.16], [4.65, 3.63, 38.17], [4.63, 0.88, 38.15], [2.79, 3.64, 38.14], [2.19, 3.64, 36.5], [0.37, 0.9, 36.51], [2.22, 0.88, 36.48], [0.42, 3.63, 36.48], [2.84, 2.27, 35.66], [4.64, 5.02, 35.66], [4.61, 2.27, 35.64], [2.79, 5.01, 35.63], [0.37, 2.25, 34.01], [2.19, 5.02, 34.0], [2.22, 2.27, 33.98], [0.42, 5.03, 33.98], [2.84, 0.88, 33.16], [4.64, 3.64, 33.16], [4.61, 0.88, 33.15], [2.79, 3.65, 33.13], [2.19, 3.64, 31.5], [0.37, 0.9, 31.52], [2.22, 0.88, 31.49], [0.42, 3.63, 31.49], [2.84, 2.27, 30.66], [4.64, 5.02, 30.66], [4.61, 2.27, 30.65], [2.79, 5.01, 30.63], [2.2, 5.01, 29.0], [0.37, 2.27, 29.02], [2.22, 2.26, 28.97], [0.42, 5.03, 29.0], [2.85, 0.86, 28.17], [4.63, 3.67, 28.18], [4.61, 0.89, 28.17], [2.78, 3.65, 28.12], [2.19, 3.61, 26.46], [0.38, 0.94, 26.53], [2.23, 0.83, 26.48], [0.43, 3.68, 26.5], [2.78, 2.18, 25.79], [4.68, 5.1, 25.74], [4.48, 2.32, 25.77], [2.92, 4.87, 25.5]], "largest_force_eV_per_A": 0.066}, "notes_on_the_results": {"warnings": ["Alone, the slab of BeSiN₂ has states deep in its gap, as a face that isn't fully reconstructed does. Its bare levels, the dipole and the work may therefore be far from a real surface's, and so may the line-up where the crystals hardly bond."]}, "run_times": ["structure search with the learned potential PET-MAD and D3 (98 atoms): 199 s on 16 vCPUs (AMD EPYC).", "r²SCAN+rVV10 potentials and edges of a bulk crystal in our DFT code, 2 runs (14 to 16 atoms): 6 to 9 s each on 16 vCPUs (AMD EPYC, Intel Xeon).", "HSE06 band edges of a bulk crystal in our DFT code, 2 runs (14 to 16 atoms): 7 to 10 s each on 16 vCPUs (AMD EPYC).", "r²SCAN+rVV10 relaxation of a slab in our DFT code, 3 runs (42 to 98 atoms): 70 to 281 s each on 16 vCPUs (Intel Xeon).", "r²SCAN+rVV10 single point of a slab in our DFT code, 3 runs (42 to 98 atoms): 23 to 112 s each on 16 vCPUs (Intel Xeon)."]}